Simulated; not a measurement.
{"series": "Local modes of Ta_W–H_i(0) across hosts", "what_changes": "the host", "about": "These values are gathered from the members' own records, and the series may have further members that aren't given here. A pair of members is compared in the methods that have both. The methods disagree on it if two put it in opposite orders, each by more than any stated margin, and it's otherwise too close to tell if one is within that margin. Signs are counted likewise. A percentage is null where the mean size is within the margin. Agreement between methods doesn't show that they're right.", "quantities": [{"quantity": "the harmonic wavenumber of the highest local vibrational mode of the defect's light atoms and their neighbours, in cm⁻¹", "methods_and_checks": ["Plane-wave PAW DFT in VASP, by finite displacements, in cells of 64 to 224 sites. Each method relaxes the defect itself, on one fixed lattice. A mode counts as local only outside the host's phonon bands, so a defect with none may still vibrate faster than one whose mode lies in a gap between them. Another method's value is for the mode that is highest in r²SCAN, though it may not be that method's own highest. It's r²SCAN's value times their ratio, which may be from a smaller cell or fewer k-points. A small v is a vacancy. For modes of H, r²SCAN passed a check against 43 measured lines, mostly stretches, in Si, Ge, III–V and II–VI compounds and oxides. Taking the anharmonic fundamental where one is given, it was 3.3% off on average and 12% at worst, and its changes between defects in one host were 15% off, with the right sign in all 61 that were over 3%. Ten of those stretches have only a harmonic value, which was 5% too high on average. With the same anharmonic shifts, HSE06 was about 4% off (mostly too high), PBEsol 6% (mostly too low) and RPBE 3%."], "members": [{"member": "bulk 2H-WSe₂", "note": "In r²SCAN it lies 350% above the host's phonon bands. The light atom with the largest share is H (100%), which is nearest to W at 1.89 Å and W at 1.89 Å.", "r²SCAN": 1409.0, "HSE06": 1420.0, "PBEsol": 1394.0, "RPBE": 1397.0}, {"member": "bulk 2H-WS₂", "note": "In r²SCAN it lies 263% above the host's phonon bands. The light atom with the largest share is H (100%), which is nearest to W at 1.83 Å and W at 1.83 Å.", "r²SCAN": 1628.0, "HSE06": 1641.0, "PBEsol": 1617.0, "RPBE": 1618.0}], "agreement": {"margin": 10.0, "all methods": {"on_each_member's_sign": {"agree": 2, "disagree": 0}, "on_each_pair's_order": {"agree": 1, "disagree": 0}}, "HSE06 against r²SCAN": {"on_each_member's_sign": {"agree": 2, "disagree": 0}, "on_each_pair's_order": {"agree": 1, "disagree": 0}, "mean_difference": 12.0, "mean_absolute_difference_as_percent_of_the_mean_size": 0.8, "mean_absolute_difference_in_changes_between_members_as_percent_of_their_mean_size": 0.9}, "PBEsol against r²SCAN": {"on_each_member's_sign": {"agree": 2, "disagree": 0}, "on_each_pair's_order": {"agree": 1, "disagree": 0}, "mean_difference": -13.0, "mean_absolute_difference_as_percent_of_the_mean_size": 0.9, "mean_absolute_difference_in_changes_between_members_as_percent_of_their_mean_size": 1.8}, "RPBE against r²SCAN": {"on_each_member's_sign": {"agree": 2, "disagree": 0}, "on_each_pair's_order": {"agree": 1, "disagree": 0}, "mean_difference": -11.0, "mean_absolute_difference_as_percent_of_the_mean_size": 0.7, "mean_absolute_difference_in_changes_between_members_as_percent_of_their_mean_size": 0.9}}}]}